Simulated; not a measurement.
{"formula": "Y2Rh12Sb7", "space_group": "P-3", "property": "Bader charges", "method": {"name": "r²SCAN, with Bader's analysis of the density", "program": "our DFT code", "known_error": "In our tests on over 100 crystals, our DFT code's and VASP's mean charges of an element differed by 0.01 e in the median, and by about 0.3 e at most, in perchlorates, where our DFT code's match a calculation with all the electrons."}, "notes": ["Sites are numbered by element in the order of the structure's list, and are given only where an element's atoms differ by 0.05 e or more.", "A Bader charge is not an oxidation state: in a salt it's usually smaller, and in an alloy it also counts how the atoms share the space.", "Our own script averages the atoms' charges, and gives any maximum of the density on a bond between two like atoms of a non-metal or metalloid to those atoms.", "Electrons between the atoms, as in an electride, count as an atom's unless the density has a maximum there.", "The values leave out spin–orbit coupling."], "values": {"mean_charges_e": {"Y": 1.8, "Rh": -0.51, "Sb": 0.36}, "charges_of_unlike_sites_e": {"Rh1": -0.63, "Rh2": -0.39, "Sb1": 0.56, "Sb2": 0.33}, "mean_basin_volumes_Å3": {"Y": 15.9, "Rh": 18.4, "Sb": 18.5}}, "structure": {"cell": {"a": 10.446, "c": 4.043}, "sites": [["Y", "2d", "1/3", "2/3", 0.2564], ["Rh", "6g", 0.065, 0.444, 0.7495], ["Rh", "6g", 0.1185, 0.2644, 0.2564], ["Sb", "1a", 0, 0, 0], ["Sb", "6g", 0.1143, 0.7093, 0.7534]], "relaxed_in": "r²SCAN", "starting_structure": "a guess, made by putting other elements into a known structure and scaling its cell"}, "ground_state": {"method": "r²SCAN", "program": "our DFT code", "energy_above_hull_meV_per_atom": 0, "magnetic_order": "none"}, "run_times": {"this_property": ["Our DFT code, r²SCAN single point with Bader charges (21 atoms, 300 k-points): 61 s on 16 vCPUs (Intel Xeon)."]}}